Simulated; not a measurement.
{"film": "Ti5Si3", "about": "The clean faces of a conductor for atomic layer deposition.", "method": "Plane-wave PAW DFT, with no Hubbard U or spin–orbit coupling. rev-vdW-DF2 made the structures, and the other functionals are single points on those. Each energy had a search for lower electronic states, and is extrapolated to no smearing. optB88-vdW is close kin to rev-vdW-DF2, so their agreement shows little, and RPBE has no dispersion, which leaves layered and molecular crystals strained or unbound. Each slab is at least 12 Å thick, with the same ending on both sides and its middle held, and was shaken and relaxed in the face's smallest cell, so no larger reconstruction was searched. optB88-vdW and RPBE have spin on a slab only where rev-vdW-DF2 found a moment. Only up to nine faces with the smallest cells were tried, and none whose two sides can't be alike. Surface energies are at the middle of the range of chemical potentials, whose limits are where the film lies beside its neighbours among the solids that were calculated, by each functional's static energies. The indices are those of a cell with sides of 7.444, 7.444 and 5.105 Å.", "lab_check": "These surface energies and work functions haven't been checked against measurements.", "crystal_in_rev-vdW-DF2": {"space_group": "P6_3/mcm (193)", "cell_of_the_indices": {"a_Å": 7.444, "b_Å": 7.444, "c_Å": 5.105, "alpha": 90.0, "beta": 90.0, "gamma": 120.0}}, "Si-poor_and_rich_neighbours": {"rev-vdW-DF2": ["Ti", "Ti5Si4"], "r²SCAN+rVV10": ["Ti", "Ti5Si4"], "optB88-vdW": ["Ti", "Ti5Si4"], "RPBE": ["Ti", "Ti5Si4"]}, "faces": [{"face": "(0001), ending 2", "outer_planes_as_cut_with_their_depths_in_Å": "Ti3Si3 0.0; Ti2 1.3; Ti3Si3 2.6; Ti2 3.8", "cell_in_Å²": 48.0, "surface_energy_in_J/m²": {"rev-vdW-DF2": 2.13, "r²SCAN+rVV10": 2.2, "optB88-vdW": 2.0, "RPBE": 1.73}, "rev-vdW-DF2_at_the_Si-poor_and_rich_limits": [2.24, 2.02], "work_function_in_eV": {"rev-vdW-DF2": 4.54, "r²SCAN+rVV10": 4.43, "optB88-vdW": 4.55, "RPBE": 4.22}, "largest_move_in_rev-vdW-DF2_in_Å": 0.19, "magnetic_in": ["r²SCAN+rVV10"]}, {"face": "(0001), ending 1", "outer_planes_as_cut_with_their_depths_in_Å": "Ti2 0.0; Ti3Si3 1.3; Ti2 2.6; Ti3Si3 3.8", "cell_in_Å²": 48.0, "surface_energy_in_J/m²": {"rev-vdW-DF2": 2.34, "r²SCAN+rVV10": 2.31, "optB88-vdW": 2.21, "RPBE": 1.93}, "rev-vdW-DF2_at_the_Si-poor_and_rich_limits": [2.23, 2.44], "work_function_in_eV": {"rev-vdW-DF2": 3.24, "r²SCAN+rVV10": 3.05, "optB88-vdW": 3.26, "RPBE": 2.81}, "largest_move_in_rev-vdW-DF2_in_Å": 0.17, "largest_moment_in_rev-vdW-DF2_in_μB": 0.74, "magnetic_in": ["rev-vdW-DF2", "r²SCAN+rVV10", "optB88-vdW", "RPBE"]}, {"face": "(10-10), ending 3", "outer_planes_as_cut_with_their_depths_in_Å": "Si2 0.0; Ti2 0.4; Ti2 0.9; Ti2Si2 2.5", "cell_in_Å²": 38.0, "surface_energy_in_J/m²": {"rev-vdW-DF2": 2.36, "r²SCAN+rVV10": 2.51, "optB88-vdW": 2.21, "RPBE": 1.96}, "work_function_in_eV": {"rev-vdW-DF2": 4.75, "r²SCAN+rVV10": 4.67, "optB88-vdW": 4.76, "RPBE": 4.44}, "largest_move_in_rev-vdW-DF2_in_Å": 0.04, "magnetic_in": ["r²SCAN+rVV10"]}, {"face": "(10-10), ending 6", "outer_planes_as_cut_with_their_depths_in_Å": "Ti2Si2 0.0; Ti2 1.6; Ti2 2.2; Si2 2.5", "cell_in_Å²": 38.0, "surface_energy_in_J/m²": {"rev-vdW-DF2": 2.39, "r²SCAN+rVV10": 2.53, "optB88-vdW": 2.29, "RPBE": 2.0}, "rev-vdW-DF2_at_the_Si-poor_and_rich_limits": [2.48, 2.3], "work_function_in_eV": {"rev-vdW-DF2": 4.11, "r²SCAN+rVV10": 3.98, "optB88-vdW": 4.11, "RPBE": 3.78}, "largest_move_in_rev-vdW-DF2_in_Å": 0.09, "magnetic_in": ["r²SCAN+rVV10"]}, {"face": "(10-11), ending 4", "outer_planes_as_cut_with_their_depths_in_Å": "Ti2 0.0; Si 0.6; Ti 0.7; TiSi 1.0", "cell_in_Å²": 61.2, "surface_energy_in_J/m²": {"rev-vdW-DF2": 2.41, "r²SCAN+rVV10": 2.46, "optB88-vdW": 2.29, "RPBE": 2.01}, "rev-vdW-DF2_at_the_Si-poor_and_rich_limits": [2.33, 2.5], "work_function_in_eV": {"rev-vdW-DF2": 3.81, "r²SCAN+rVV10": 3.64, "optB88-vdW": 3.81, "RPBE": 3.43}, "largest_move_in_rev-vdW-DF2_in_Å": 0.62, "largest_moment_in_rev-vdW-DF2_in_μB": 1.08, "magnetic_in": ["rev-vdW-DF2", "r²SCAN+rVV10", "optB88-vdW", "RPBE"]}, {"face": "(10-11), ending 3", "outer_planes_as_cut_with_their_depths_in_Å": "Ti 0.0; Si 0.1; Ti2 0.7; Si 1.2", "cell_in_Å²": 61.2, "surface_energy_in_J/m²": {"rev-vdW-DF2": 2.46, "r²SCAN+rVV10": 2.57, "optB88-vdW": 2.34, "RPBE": 2.07}, "rev-vdW-DF2_at_the_Si-poor_and_rich_limits": [2.43, 2.49], "work_function_in_eV": {"rev-vdW-DF2": 3.89, "r²SCAN+rVV10": 3.75, "optB88-vdW": 3.9, "RPBE": 3.54}, "largest_move_in_rev-vdW-DF2_in_Å": 0.46, "magnetic_in": ["r²SCAN+rVV10"]}, {"face": "(10-11), ending 1", "outer_planes_as_cut_with_their_depths_in_Å": "Si 0.0; Ti 0.1; TiSi 0.4; Ti 0.8", "cell_in_Å²": 61.2, "surface_energy_in_J/m²": {"rev-vdW-DF2": 2.49, "r²SCAN+rVV10": 2.61, "optB88-vdW": 2.37, "RPBE": 2.1}, "rev-vdW-DF2_at_the_Si-poor_and_rich_limits": [2.58, 2.41], "work_function_in_eV": {"rev-vdW-DF2": 3.97, "r²SCAN+rVV10": 3.81, "optB88-vdW": 3.98, "RPBE": 3.61}, "largest_move_in_rev-vdW-DF2_in_Å": 0.3, "magnetic_in": ["r²SCAN+rVV10"]}, {"face": "(10-11), ending 2", "outer_planes_as_cut_with_their_depths_in_Å": "TiSi 0.0; Ti 0.3; Si 0.4; Ti2 1.0", "cell_in_Å²": 61.2, "surface_energy_in_J/m²": {"rev-vdW-DF2": 2.52, "r²SCAN+rVV10": 2.63, "optB88-vdW": 2.4, "RPBE": 2.13}, "rev-vdW-DF2_at_the_Si-poor_and_rich_limits": [2.55, 2.5], "work_function_in_eV": {"rev-vdW-DF2": 4.17, "r²SCAN+rVV10": 4.06, "optB88-vdW": 4.18, "RPBE": 3.82}, "largest_move_in_rev-vdW-DF2_in_Å": 0.46, "magnetic_in": ["r²SCAN+rVV10"]}, {"face": "(10-10), ending 7", "outer_planes_as_cut_with_their_depths_in_Å": "Ti2 0.0; Ti2 0.5; Si2 0.9; Si2 2.3", "cell_in_Å²": 38.0, "surface_energy_in_J/m²": {"rev-vdW-DF2": 2.61, "r²SCAN+rVV10": 2.67, "optB88-vdW": 2.49, "RPBE": 2.26}, "rev-vdW-DF2_at_the_Si-poor_and_rich_limits": [2.52, 2.7], "work_function_in_eV": {"rev-vdW-DF2": 3.92, "r²SCAN+rVV10": 3.74, "optB88-vdW": 3.91, "RPBE": 3.49}, "largest_move_in_rev-vdW-DF2_in_Å": 0.26, "largest_moment_in_rev-vdW-DF2_in_μB": 0.46, "magnetic_in": ["rev-vdW-DF2", "r²SCAN+rVV10", "optB88-vdW", "RPBE"]}, {"face": "(10-10), ending 5", "outer_planes_as_cut_with_their_depths_in_Å": "Ti2 0.0; Ti2Si2 1.6; Ti2 3.2; Ti2 3.8", "cell_in_Å²": 38.0, "surface_energy_in_J/m²": {"rev-vdW-DF2": 2.84, "r²SCAN+rVV10": 2.97, "optB88-vdW": 2.72, "RPBE": 2.52}, "rev-vdW-DF2_at_the_Si-poor_and_rich_limits": [2.66, 3.03], "work_function_in_eV": {"rev-vdW-DF2": 4.04, "r²SCAN+rVV10": 4.03, "optB88-vdW": 4.06, "RPBE": 3.74}, "largest_move_in_rev-vdW-DF2_in_Å": 0.69, "largest_moment_in_rev-vdW-DF2_in_μB": 0.21, "magnetic_in": ["rev-vdW-DF2", "r²SCAN+rVV10", "optB88-vdW", "RPBE"]}, {"face": "(10-10), ending 1", "outer_planes_as_cut_with_their_depths_in_Å": "Ti2 0.0; Si2 0.4; Si2 1.8; Ti2 2.1", "cell_in_Å²": 38.0, "surface_energy_in_J/m²": {"rev-vdW-DF2": 3.06, "r²SCAN+rVV10": 3.27, "optB88-vdW": 2.91, "RPBE": 2.71}, "rev-vdW-DF2_at_the_Si-poor_and_rich_limits": [3.24, 2.88], "work_function_in_eV": {"rev-vdW-DF2": 4.07, "r²SCAN+rVV10": 3.9, "optB88-vdW": 4.08, "RPBE": 3.68}, "largest_move_in_rev-vdW-DF2_in_Å": 0.4, "magnetic_in": ["r²SCAN+rVV10"]}, {"face": "(10-10), ending 4", "outer_planes_as_cut_with_their_depths_in_Å": "Ti2 0.0; Ti2 0.5; Ti2Si2 2.2; Ti2 3.8", "cell_in_Å²": 38.0, "surface_energy_in_J/m²": {"rev-vdW-DF2": 3.22, "r²SCAN+rVV10": 3.32, "optB88-vdW": 3.1, "RPBE": 2.81}, "rev-vdW-DF2_at_the_Si-poor_and_rich_limits": [2.76, 3.67], "work_function_in_eV": {"rev-vdW-DF2": 4.04, "r²SCAN+rVV10": 4.0, "optB88-vdW": 4.05, "RPBE": 3.76}, "largest_move_in_rev-vdW-DF2_in_Å": 0.26, "largest_moment_in_rev-vdW-DF2_in_μB": 0.9, "magnetic_in": ["rev-vdW-DF2", "r²SCAN+rVV10", "optB88-vdW", "RPBE"]}, {"face": "(10-10), ending 2", "outer_planes_as_cut_with_their_depths_in_Å": "Si2 0.0; Si2 1.4; Ti2 1.8; Ti2 2.3", "cell_in_Å²": 38.0, "surface_energy_in_J/m²": {"rev-vdW-DF2": 3.67, "r²SCAN+rVV10": 3.98, "optB88-vdW": 3.5, "RPBE": 3.34}, "rev-vdW-DF2_at_the_Si-poor_and_rich_limits": [4.13, 3.22], "work_function_in_eV": {"rev-vdW-DF2": 5.19, "r²SCAN+rVV10": 5.21, "optB88-vdW": 5.22, "RPBE": 4.98}, "largest_move_in_rev-vdW-DF2_in_Å": 0.48}], "lowest": {"rev-vdW-DF2": "(0001), ending 2", "r²SCAN+rVV10": "(0001), ending 2", "optB88-vdW": "(0001), ending 2", "RPBE": "(0001), ending 2"}, "lowest_slab_in_rev-vdW-DF2": {"cell": {"a_Å": 7.444, "b_Å": 7.444, "c_Å": 26.0, "alpha": 90.0, "beta": 90.0, "gamma": 120.0}, "fractional_positions": "Ti 0.0000 0.7466 0.2378; Ti 0.2535 0.2535 0.2378; Ti 0.7466 0.0000 0.2378; Si 0.0000 0.3858 0.2300; Si 0.6142 0.6142 0.2300; Si 0.3858 0.0000 0.2300; Ti 0.3333 0.6667 0.2737; Ti 0.6667 0.3333 0.2737; Ti 0.2466 0.0000 0.3296; Ti 0.7534 0.7534 0.3296; Ti 0.0000 0.2466 0.3296; Si 0.6046 0.0000 0.3295; Si 0.3955 0.3955 0.3295; Si 0.0000 0.6046 0.3295; Ti 0.6667 0.3333 0.3782; Ti 0.3333 0.6667 0.3782; Ti 0.0000 0.7504 0.4271; Ti 0.2496 0.2496 0.4271; Ti 0.7504 0.0000 0.4271; Si 0.0000 0.3916 0.4271; Si 0.6084 0.6084 0.4271; Si 0.3916 0.0000 0.4271; Ti 0.3333 0.6667 0.4762; Ti 0.6667 0.3333 0.4762; Ti 0.2496 0.0000 0.5253; Ti 0.7504 0.7504 0.5253; Ti 0.0000 0.2496 0.5253; Si 0.6084 0.0000 0.5253; Si 0.3916 0.3916 0.5253; Si 0.0000 0.6084 0.5253; Ti 0.6667 0.3333 0.5742; Ti 0.3333 0.6667 0.5742; Ti 0.0000 0.7534 0.6228; Ti 0.2466 0.2466 0.6228; Ti 0.7534 0.0000 0.6228; Si 0.0000 0.3955 0.6229; Si 0.6045 0.6046 0.6229; Si 0.3955 0.0000 0.6229; Ti 0.3333 0.6667 0.6787; Ti 0.6666 0.3333 0.6787; Ti 0.2534 0.0000 0.7146; Ti 0.7465 0.7465 0.7146; Ti 0.0000 0.2535 0.7146; Si 0.6142 0.0000 0.7224; Si 0.3858 0.3858 0.7224; Si 0.0000 0.6142 0.7224"}, "run_times": ["rev-vdW-DF2 relaxation of a slab, 16 runs (36 to 54 atoms): 43 to 1,273 s each on 16 vCPUs (AMD EPYC, Intel Xeon).", "rev-vdW-DF2 single point, with a search for lower electronic states, 16 runs (36 to 54 atoms): 123 to 993 s each on 16 vCPUs (AMD EPYC, Intel Xeon).", "r²SCAN+rVV10 single point, with a search for lower electronic states, 13 runs (36 to 54 atoms): 471 to 6,709 s each on 16 vCPUs (AMD EPYC, Intel Xeon).", "optB88-vdW single point, with a search for lower electronic states, 13 runs (36 to 54 atoms): 25 to 1,429 s each on 16 vCPUs (AMD EPYC, Intel Xeon).", "RPBE single point, with a search for lower electronic states, 13 runs (36 to 54 atoms): 17 to 1,384 s each on 16 vCPUs (AMD EPYC, Intel Xeon)."]}